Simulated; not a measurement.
{"formula": "Hf2Ru5B2Sb", "space_group": "P4/mbm", "property": "orbital make-up of the electronic states", "method": {"name": "r²SCAN, with Löwdin's projections of the states", "program": "our DFT code", "known_error": "In our tests on 61 crystals, our DFT code and VASP agreed within 0.05 eV on a centre and 1 point on a share nine times in ten, but another choice of orbitals often changes a share by 10 to 60% of itself, and typically moves a centre by 0.1 eV, or by 0.3 for an early metal's d and 0.7 for a metal's p."}, "notes": ["Our DFT code projects the states on free atoms' orbitals, made orthogonal by Löwdin's method, and our own script averages over energy, so counts and shares are approximate.", "A shell's centre is the mean energy of the middle 80% of its filled states, over all its element's atoms, and its marks are the means around their 10% and 90% points. Its count includes its share of the bonds, so a formally empty shell has one too.", "Energies are from the Fermi level, and states are counted down to −12 eV, or −17 for Hf 5d, B 2p, Sb 5s and Sb 5p. A shell may have gaps between its marks, so its centre is a mean and needn't be a level. Weight in a distant band can pull a mark far out, and the centre too.", "Densities of states are of both spins, and are converged to about 5%, except beside narrow peaks and in dips. Those at the Fermi level are averaged over about 0.1 eV, so beside a steep edge they take in its tail.", "The rest of the states lies in shells that aren't named, such as most elements' outer s, or in no orbital, as between the atoms. Most metals' empty p shells aren't projected on, so their neighbours' counts and shares take in part of that weight.", "These states are calculated without spin–orbit coupling, which would split Hf 5d and Sb 5p."], "structure": {"cell": {"a": 9.437, "c": 3.088}, "sites": [["Hf", "4g", 0.1751, 0.6751, 0], ["Ru", "2c", 0, 0.5, 0.5], ["Ru", "8j", 0.0707, 0.2196, 0.5], ["B", "4g", 0.379, 0.879, 0], ["Sb", "2a", 0, 0, 0]], "relaxed_in": "r²SCAN", "starting_structure": "a guess, made by putting other elements into another crystal's structure, and relaxing or resizing it with learned potentials"}, "values": {"filled_shells": {"Hf 5d": {"electrons_per_atom": 2.8, "centre_eV": -2.81, "lower_mark_eV": -6.2, "upper_mark_eV": -0.7}, "Ru 4d": {"electrons_per_atom": 7.4, "centre_eV": -2.74, "lower_mark_eV": -5.6, "upper_mark_eV": -0.8}, "B 2p": {"electrons_per_atom": 2.4, "centre_eV": -4.23, "lower_mark_eV": -6.2, "upper_mark_eV": -1.5}, "Sb 5s": {"electrons_per_atom": 1.3, "centre_eV": -11.13, "lower_mark_eV": -12.5, "upper_mark_eV": -7.1}, "Sb 5p": {"electrons_per_atom": 3.1, "centre_eV": -4.93, "lower_mark_eV": -7.4, "upper_mark_eV": -2.0}}, "states_at_the_fermi_level_per_eV_per_atom": 0.29, "mean_states_per_eV_per_atom_in_ranges_from_the_fermi_level": {"−1.5 to 0 eV": 0.83, "−0.3 to 0 eV": 0.37, "0 to 0.3 eV": 0.23, "0 to 1.5 eV": 0.29}, "shares_at_the_fermi_level_percent": {"Ru 4d": 57, "Hf 5d": 19, "B 2p": 7, "Sb 5p": 2, "the rest": 14}, "states_at_the_fermi_level_per_eV_per_atom_of_its_element": {"Hf 5d": 0.28, "Ru 4d": 0.33, "B 2p": 0.096, "Sb 5s": 0.007, "Sb 5p": 0.069}}, "ground_state": {"method": "r²SCAN", "program": "our DFT code", "energy_above_hull_meV_per_atom": 0, "magnetic_order": "none"}, "notes_on_the_results": {"notes": ["Within 1.5 eV of the Fermi level the density of states, per eV and atom and averaged over about 0.1 eV, is highest (1.20) at −1.25 eV. It stays above half of that from −2.83 to −0.43 eV, which reaches beyond those 1.5 eV. Within 1.5 eV of the Fermi level it is lowest (0.12) at +0.40 eV."]}, "run_times": {"this_property": ["Our DFT code, r²SCAN single point with density of states (20 atoms, 192 k-points, 1,029-point k-mesh for the density of states): 1.8 min on 16 vCPUs (Intel Xeon)."]}}